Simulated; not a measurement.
{"formula": "Fr2Se3", "space_group": "Cmc2_1", "property": "band gap", "method": {"name": "HSE06, without phonons or spin–orbit coupling, but for the values that name the coupling", "program": "dft", "known_error": "In our tests on 150 semiconductors to which it gave 1 to 4 eV, HSE06 missed the measured gap by 0.3 eV on average, and was up to about 1 eV too narrow in ionic ones."}, "notes": ["HSE06's band edges were sought on its k-mesh, at points where the ground state's bands lie at or near their edges, and where its own levels pointed to a narrower gap. So a place that symmetry doesn't fix is usually taken from those bands, and is only rough.", "The change that spin–orbit coupling makes to the gap is from HSE06 made self-consistent with it.", "Coordinates of k are in the reciprocal axes of the conventional cell.", "The remaining notes are on the crystal's structure and ground state.", "Nearly all the compounds of Fr from which the hull is built are copies of like elements' compounds, so a missing competing phase is likelier than usual."], "values": {"band_gap_eV": 1.64, "gap_type": "indirect", "valence_top_at": "near k = (0.58, 0, 0)", "conduction_bottom_at": "zone-boundary point k = (0, 1, 0)", "least_direct_gap_eV": 1.73, "least_direct_gap_at": "zone-boundary point k = (0, 1, 0)", "band_gap_with_spin_orbit_eV": 1.61, "least_direct_gap_with_spin_orbit_eV": 1.71}, "structure": {"cell": {"a": 7.956, "b": 11.796, "c": 8.26}, "sites": [["Fr", "4a", 0, 0.0736, 0], ["Fr", "4a", 0, 0.4065, 0.2199], ["Se", "4a", 0, 0.2866, 0.6788], ["Se", "8b", 0.2363, 0.3302, 0.8447]], "relaxed_in": "r²SCAN+rVV10", "starting_structure": "a guess, made by putting other elements into another crystal's structure, with its cell estimated from like compounds, by learned potentials and a fit to DFT's volumes"}, "ground_state": {"method": "r²SCAN+rVV10", "program": "dft", "energy_above_hull_meV_per_atom": 0, "band_gap_eV": 1.0, "band_gap_with_spin_orbit_eV": 0.98, "magnetic_order": "none"}, "run_times": {"this_property": ["HSE06 single point with band energies, 2 runs (10 atoms): 27 s (16 k-points, bands at 1 k-point) and 60 s (45 k-points, bands at 7 k-points) on 32 vCPUs (Intel Xeon).", "HSE06+SOC single point with band energies (10 atoms, 16 k-points, bands at 1 k-point): 6.3 min on 32 vCPUs (AMD EPYC).", "Together these used 4.1 vCPU-hours."]}}